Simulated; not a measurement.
{"material": "Pnma LaYO₃(001) on F-43m ZnTe(110)", "family": "junctions of semiconductors and insulators", "design": {"substrate": "ZnTe", "film": "LaYO3", "fit": 1}, "method": "One abrupt interface between two stoichiometric slabs in vacuum, at 0 K, with the film strained to the substrate. Indices are on the axes of each space group's standard setting. Each crystal was relaxed beforehand in r²SCAN+rVV10 in VASP. The learned potential PET-MAD ranked its faces and endings, and with D3 chose the arrangement, and but for magnetic metals and some other magnets set the film's thinning and inner displacements and each slab's far face, which DFT holds as they are. r²SCAN+rVV10 in our DFT code (PAW, 480 eV, dipole correction) relaxed up to 6 Å on each side of the interface, and the same atoms of each slab alone, for up to three pairs of endings. The values are those of the pair with the highest work of separation less the cost of its two cuts, which is the potential's less what the bare slabs gain in DFT. Band edges are those of the unstrained bulk crystals in HSE06, plus any spin–orbit shift from r²SCAN in VASP, lined up by the atoms' potentials in each slab's middle, and followed to the interface along any field there.", "check_against_measurements": {"summary": "The valence offsets were compared with published measurements on 103 pairs, whatever face was measured, and the conduction offsets on 40, many of them derived from measured gaps. They were 0.91 and 0.93 eV off (root mean square). Half of the valence offsets were within 0.38 eV, but 19 missed by over 1 eV, and the worst by 3.9 eV. Sorted afterwards, those with a face that is said to be made neutral by a partly filled plane, or with a warning of a field, did no better than predicting no change, and those with a gap of over 6 eV were about 1.2 eV off. The work and the dipole are unchecked. About a fifth of the library was added after this comparison: most of its magnets, ordered alloys and semimetals, every crystal of over 24 atoms, and those with Pr, Nd or a noble gas.", "properties": {"valence offset": {"bar": "missed, with a mean error in a change of 0.92 eV, against a bar of 0.35 and 1.76 for predicting no change", "least_change_taken_as_resolved": "0.95 eV"}, "conduction offset": {"bar": "missed, with a mean error in a change of 0.70 eV, against a bar of 0.35 and 1.42 for predicting no change", "least_change_taken_as_resolved": "0.95 eV"}}}, "known_limit": "Our DFT code often warns that a k-mesh, which is shifted off Γ, lacks the crystal's symmetry. For 107 bulk crystals with that warning, the HSE06 gaps were within 0.1 eV of VASP's. Its effect on the slabs is untested.", "warnings": ["Nothing tests how far the two crystals would react in time, or whether this interface could be grown. Other faces, endings or oxygen contents can give very different values."], "substrate": {"formula": "ZnTe", "space_group": "F-43m", "lattice_lengths_A": [6.085, 6.085, 6.085], "face": "(110)", "cells_in_the_ending": 1, "outer_planes_before_relaxing": "ZnTe, ZnTe at 2.2 Å", "on_the_relaxed_bare_face": "each element's outermost atom lies at a depth of 0.0 Å for Te and 0.7 Å for Zn", "hse06_gap_eV": 2.03, "r2scan_rvv10_gap_without_spin_orbit_coupling_eV": 1.83, "spin_orbit_coupling_included": true, "bare_ionisation_energy_eV": 5.37, "bare_electron_affinity_eV": 3.34}, "film": {"formula": "LaYO3", "space_group": "Pnma", "lattice_lengths_A": [6.075, 8.487, 5.868], "face": "(001)", "cells_in_the_ending": 1, "outer_planes_before_relaxing": "O₂, O at 0.4 Å, La₂Y₂ at 1.1 Å, O at 1.9 Å", "on_the_relaxed_bare_face": "each element's outermost atom lies at a depth of 0.0 Å for O, 0.6 Å for La and 0.9 Å for Y", "note": "The lattice lengths are the unstrained crystal's, and the bare levels the strained film's.", "hse06_gap_eV": 6.36, "r2scan_rvv10_gap_without_spin_orbit_coupling_eV": 4.99, "spin_orbit_coupling_included": true, "bare_ionisation_energy_eV": 5.77, "bare_electron_affinity_eV": -0.58}, "fit": "1 cell of LaYO₃(001) on 2 of ZnTe(110), with [100] along [001], in 52.4 Å² and 106 atoms; the film is strained by +1.4% and +0.2% in the plane and −0.6% along its normal", "values": {"valence_offset_eV": -2.01, "conduction_offset_eV": 2.31, "work_of_separation_J_per_m2": 1.22, "shortest_distance_across_A": 1.94, "interface_dipole_eV": -1.61, "alignment": "straddling (type I), with the lower conduction edge in ZnTe and the higher valence edge in ZnTe"}, "standard_errors": {}, "definitions": {"valence_offset_eV": "The film's valence edge less the substrate's.", "conduction_offset_eV": "The film's conduction edge less the substrate's.", "work_of_separation_J_per_m2": "The energy to part the interface into two relaxed slabs, with the film still strained.", "shortest_distance_across_A": "The shortest distance between an atom of the substrate and one of the film.", "interface_dipole_eV": "How far joining raises the film's levels against the substrate's, from where a common vacuum level puts them."}, "search": ["the learned potential PET-MAD, with D3's dispersion, relaxed 32 placings, and has a work of separation of 1.29 J/m² for this one", "ZnTe ends, before relaxing and in one cell of its face, in ZnTe, ZnTe at 2.2 Å", "LaYO₃ ends, before relaxing and in one cell of its face, in O₂, O at 0.4 Å, La₂Y₂ at 1.1 Å, O at 1.9 Å"], "other_endings": [], "bonding": "shortest distance across 1.94 Å (O–Zn, the film's atom first); contacts within 1.17 times their covalent radii and 0.7 Å of both atoms' shortest: O–Zn 3.8 per nm² at 1.94 Å, La–Te 3.8 per nm² at 3.50–3.58 Å, Y–Te 7.6 per nm² at 3.60–3.69 Å", "structure": {"cell_A": [[0.0, 6.085, 0.0], [-8.606, 0.0, 0.0], [0.0, 0.0, 51.84]], "symbols": "Zn Te Zn Te Zn Te Zn Te Zn Te Zn Te Zn Te Zn Te Zn Te Zn Te Zn Te Zn Te Zn Te Zn Te Zn Te Zn Te Zn Te Zn Te O O O La Y Y La O O O O O O La Y Y La O O O O O O La Y Y La O O O O O O La Y Y La O O O O O O La Y Y La O O O O O O La Y Y La O O O O O O La Y Y La O O O", "substrate_atoms": 36, "positions_from_the_learned_potential_A": [[-4.31, 5.62, 7.47], [-2.15, 4.4, 6.74], [-2.15, 3.06, 9.0], [-4.31, 1.53, 9.1], [-4.3, 6.07, 11.25], [-2.15, 4.55, 11.21], [-2.15, 3.04, 13.37], [-4.3, 1.52, 13.37], [-4.3, 0.0, 15.53], [-2.15, 4.56, 15.53], [-2.15, 3.04, 17.68], [-4.3, 1.52, 17.68], [-4.31, 0.0, 19.81], [-2.15, 4.59, 19.81], [-2.14, 3.04, 21.9], [-4.31, 1.54, 21.96], [-4.14, 0.1, 24.1], [-2.15, 4.4, 24.13], [-0.01, 5.62, 7.47], [-6.46, 4.4, 6.74], [-6.46, 3.06, 9.0], [-0.0, 1.53, 9.1], [-8.61, 6.07, 11.25], [-6.45, 4.55, 11.21], [-6.45, 3.04, 13.37], [0.0, 1.52, 13.37], [0.0, 0.0, 15.53], [-6.45, 4.56, 15.53], [-6.45, 3.04, 17.68], [0.0, 1.52, 17.68], [-8.59, 0.0, 19.81], [-6.45, 4.56, 19.83], [-6.44, 3.12, 22.02], [-8.58, 1.54, 21.96], [-0.13, 0.08, 24.08], [-6.44, 4.56, 24.22], [-4.48, 2.72, 45.1], [-8.4, 2.72, 45.09], [-2.14, 4.41, 44.59], [-6.44, 1.72, 44.41], [-0.0, 4.75, 44.24], [-4.28, 4.75, 44.24], [-2.14, 2.05, 44.55], [-6.44, 5.4, 44.08], [-3.62, 0.67, 43.23], [-0.66, 0.67, 43.22], [-4.02, 3.97, 42.29], [-0.26, 3.98, 42.28], [-6.44, 2.25, 42.19], [-2.15, 5.3, 41.58], [-0.01, 1.91, 41.45], [-4.27, 1.9, 41.44], [-6.45, 4.61, 41.26], [-2.14, 1.58, 40.68], [-4.9, 0.07, 40.3], [-7.95, 0.12, 40.26], [-4.9, 3.12, 39.63], [-7.96, 3.15, 39.65], [-2.14, 4.61, 39.26], [-6.44, 1.63, 38.62], [-8.59, 4.98, 38.5], [-4.29, 4.98, 38.51], [-2.14, 2.23, 38.39], [-6.44, 5.34, 37.74], [-3.69, 0.75, 37.38], [-0.63, 0.7, 37.35], [-3.68, 3.79, 36.71], [-0.62, 3.75, 36.74], [-6.44, 2.3, 36.35], [-2.14, 5.28, 35.7], [-8.59, 1.93, 35.59], [-4.29, 1.93, 35.59], [-6.44, 4.67, 35.47], [-2.14, 1.57, 34.83], [-4.9, 0.07, 34.47], [-7.95, 0.12, 34.43], [-4.9, 3.12, 33.8], [-7.96, 3.15, 33.82], [-2.14, 4.61, 33.43], [-6.44, 1.63, 32.79], [-8.59, 4.98, 32.67], [-4.29, 4.98, 32.67], [-2.14, 2.23, 32.56], [-6.44, 5.34, 31.91], [-3.69, 0.75, 31.55], [-0.63, 0.7, 31.52], [-3.65, 3.65, 30.96], [-0.62, 3.64, 30.97], [-6.45, 2.25, 30.41], [-2.14, 5.26, 29.92], [-8.59, 1.9, 29.73], [-4.29, 1.9, 29.73], [-6.44, 4.7, 29.64], [-2.14, 1.61, 28.92], [-4.42, 5.83, 29.01], [-8.46, 5.82, 29.0], [-4.89, 3.02, 27.78], [-8.07, 2.98, 27.74], [-2.14, 4.53, 27.51], [-6.44, 1.8, 26.48], [-8.59, 5.04, 27.01], [-4.29, 5.05, 27.02], [-2.11, 2.12, 26.75], [-6.44, 5.73, 27.2], [-4.03, 0.91, 25.87], [-0.24, 0.89, 25.85]], "relaxed_positions_A": [[-4.31, 5.62, 7.47], [-2.15, 4.4, 6.74], [-2.15, 3.06, 9.0], [-4.31, 1.53, 9.1], [-4.3, 6.07, 11.25], [-2.15, 4.55, 11.21], [-2.15, 3.04, 13.37], [-4.3, 1.52, 13.37], [-4.3, 0.0, 15.53], [-2.15, 4.56, 15.53], [-2.15, 3.04, 17.68], [-4.3, 1.52, 17.68], [-4.31, -0.0, 19.83], [-2.15, 4.58, 19.8], [-2.15, 3.04, 21.92], [-4.31, 1.54, 21.97], [-4.16, 0.08, 24.11], [-2.14, 4.42, 24.12], [-0.01, 5.62, 7.47], [-6.46, 4.4, 6.74], [-6.46, 3.06, 9.0], [-0.0, 1.53, 9.1], [-8.61, 6.07, 11.25], [-6.45, 4.55, 11.21], [-6.45, 3.04, 13.37], [0.0, 1.52, 13.37], [0.0, 0.0, 15.53], [-6.45, 4.56, 15.53], [-6.45, 3.04, 17.68], [0.0, 1.52, 17.68], [-8.59, -0.0, 19.83], [-6.45, 4.56, 19.82], [-6.45, 3.12, 22.03], [-8.58, 1.54, 21.97], [-0.12, 0.07, 24.1], [-6.44, 4.56, 24.21], [-4.49, 2.71, 45.13], [-8.41, 2.71, 45.12], [-2.15, 4.4, 44.62], [-6.45, 1.71, 44.44], [-0.01, 4.74, 44.27], [-4.29, 4.74, 44.27], [-2.15, 2.04, 44.58], [-6.45, 5.39, 44.11], [-3.63, 0.66, 43.26], [-0.66, 0.66, 43.25], [-4.02, 3.96, 42.32], [-0.27, 3.97, 42.31], [-6.44, 2.24, 42.22], [-2.15, 5.29, 41.61], [-0.01, 1.9, 41.48], [-4.28, 1.89, 41.48], [-6.45, 4.6, 41.29], [-2.14, 1.57, 40.72], [-4.9, 0.07, 40.33], [-7.96, 0.11, 40.29], [-4.91, 3.11, 39.66], [-7.96, 3.14, 39.68], [-2.15, 4.6, 39.29], [-6.44, 1.62, 38.65], [-8.6, 4.97, 38.53], [-4.29, 4.97, 38.54], [-2.15, 2.22, 38.42], [-6.44, 5.33, 37.77], [-3.69, 0.74, 37.42], [-0.64, 0.7, 37.38], [-3.69, 3.78, 36.74], [-0.63, 3.74, 36.77], [-6.45, 2.29, 36.38], [-2.15, 5.27, 35.73], [-8.6, 1.92, 35.62], [-4.3, 1.92, 35.62], [-6.44, 4.66, 35.5], [-2.15, 1.56, 34.86], [-4.9, 0.07, 34.5], [-7.96, 0.11, 34.46], [-4.91, 3.11, 33.83], [-7.96, 3.14, 33.85], [-2.15, 4.6, 33.46], [-6.44, 1.62, 32.82], [-8.6, 4.97, 32.7], [-4.29, 4.97, 32.71], [-2.15, 2.22, 32.59], [-6.44, 5.33, 31.94], [-3.69, 0.74, 31.58], [-0.64, 0.7, 31.55], [-3.68, 3.66, 30.98], [-0.61, 3.64, 30.99], [-6.45, 2.23, 30.43], [-2.14, 5.25, 29.95], [-8.6, 1.89, 29.76], [-4.3, 1.89, 29.76], [-6.44, 4.69, 29.68], [-2.15, 1.6, 28.94], [-4.43, 5.83, 29.03], [-8.45, 5.82, 29.03], [-4.86, 3.02, 27.8], [-8.06, 2.99, 27.78], [-2.14, 4.54, 27.53], [-6.45, 1.81, 26.51], [-8.59, 5.05, 27.05], [-4.3, 5.06, 27.06], [-2.13, 2.13, 26.78], [-6.44, 5.73, 27.21], [-4.04, 0.9, 25.86], [-0.24, 0.89, 25.85]], "largest_force_eV_per_A": 0.057}, "run_times": ["structure search with the learned potential PET-MAD and D3 (106 atoms): 163 s on 16 vCPUs (Intel Xeon).", "r²SCAN+rVV10 potentials and edges of a bulk crystal in our DFT code, 2 runs (2 to 20 atoms): 4 to 8 s each on 16 vCPUs (AMD EPYC).", "HSE06 band edges of a bulk crystal in our DFT code (2 atoms): 26 s on 16 vCPUs (Intel Xeon).", "HSE06 band edges of a bulk crystal in our DFT code (20 atoms): 29 s on 60 vCPUs (AMD EPYC).", "r²SCAN+rVV10 relaxation of a slab in our DFT code, 3 runs (36 to 106 atoms): 18 to 506 s each on 16 vCPUs (AMD EPYC).", "r²SCAN+rVV10 single point of a slab in our DFT code, 3 runs (36 to 106 atoms): 34 to 196 s each on 16 vCPUs (AMD EPYC, Intel Xeon)."]}